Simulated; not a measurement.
{"formula": "Fr4OsO4", "space_group": "I4/m", "property": "orbital make-up of the electronic states", "method": {"name": "r²SCAN+rVV10, with Löwdin's projections of the states", "program": "our DFT code", "known_error": "In our tests on 61 crystals, our DFT code and VASP agreed within 0.05 eV on a centre and 1 point on a share nine times in ten, but another choice of orbitals often changes a share by 10 to 60% of itself, and typically moves a centre by 0.1 eV, or by 0.3 for an early metal's d and 0.7 for a metal's p."}, "notes": ["Our DFT code projects the states on free atoms' orbitals, made orthogonal by Löwdin's method, and our own script averages over energy, so counts and shares are approximate.", "A shell's centre is the mean energy of the middle 80% of its filled states, over all its element's atoms, and its marks are the means around their 10% and 90% points. Its count includes its share of the bonds, so a formally empty shell has one too.", "What a shell has below the lowest energy that is counted, as in the 2s bands of N, O and F, is left out, so its count can be short.", "Energies are from the valence-band top, and states are counted down to −12 eV. A shell may have gaps between its marks, so its centre is a mean and needn't be a level. Weight in a distant band can pull a mark far out, and the centre too.", "The shares of the highest filled and the lowest empty state are means over any states that are degenerate with them. Those within 0.3 eV can differ, since a flatter band nearby can outweigh that state.", "The rest of the states lies in shells that aren't named, such as most elements' outer s, or in no orbital, as between the atoms. Most metals' empty p shells aren't projected on, so their neighbours' counts and shares take in part of that weight.", "These states are calculated without spin–orbit coupling, which would split Os 5d.", "The remaining notes are on the crystal's structure and ground state.", "Nearly all the compounds of Fr from which the hull is built are copies of like elements' compounds, so a missing competing phase is likelier than usual.", "Without a U, the gap in r²SCAN+rVV10 of a compound with moments on an open d shell can be several times too narrow.", "With spin–orbit coupling a gap in r²SCAN+rVV10 is usually too narrow, so it needn't be nearer the real one than the gap without.", "The magnetic orders were compared without spin–orbit coupling, which is strong on Os, and can change which is lowest.", "r²SCAN+rVV10 can choose the wrong magnetic order, or give one to a crystal that really has none."], "structure": {"cell": {"a": 8.749, "c": 6.001}, "sites": [["Fr", "8h", 0.2025, 0.3958, 0], ["Os", "2a", 0, 0, 0], ["O", "8h", 0.0673, 0.7936, 0]], "relaxed_in": "r²SCAN+rVV10", "starting_structure": "a guess, made by putting other elements into another crystal's structure, with its cell estimated from like compounds, by learned potentials and a fit to DFT's volumes"}, "values": {"filled_shells": {"Os 5d": {"electrons_per_atom": 5.7, "centre_eV": -3.49, "lower_mark_eV": -6.0, "upper_mark_eV": -0.1}, "O 2p": {"electrons_per_atom": 5.1, "centre_eV": -3.41, "lower_mark_eV": -6.1, "upper_mark_eV": -1.7}}, "shares_within_0.3_eV_of_the_valence_band_top_percent": {"Os 5d": 51, "O 2p": 45, "the rest": 5}, "shares_within_0.3_eV_of_the_conduction_band_bottom_percent": {"Os 5d": 50, "O 2p": 39, "the rest": 11}, "shares_of_the_highest_filled_state_percent": {"Os 5d": 49, "O 2p": 47, "the rest": 4}, "shares_of_the_lowest_empty_state_percent": {"Os 5d": 49, "O 2p": 37, "the rest": 14}}, "ground_state": {"method": "r²SCAN+rVV10", "program": "our DFT code", "energy_above_hull_meV_per_atom": 0, "magnetic_order": "antiferromagnetic"}, "run_times": {"this_property": ["Our DFT code, r²SCAN+rVV10 single point with density of states (18 atoms, 75 k-points, 486-point k-mesh for the density of states, spin-polarised): 7.4 min on 16 vCPUs (Intel Xeon)."]}}